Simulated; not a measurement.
{"material": "R-3c ZnCO₃(10-14) on R-3c ScBO₃(10-14)", "family": "junctions of semiconductors and insulators", "design": {"substrate": "ScBO3", "film": "ZnCO3", "fit": 1}, "method": "One abrupt interface between two stoichiometric slabs in vacuum, at 0 K, with the film strained to the substrate. Indices are on the axes of each space group's standard setting. Each crystal was relaxed beforehand in r²SCAN+rVV10 in VASP. The learned potential PET-MAD ranked its faces and endings, and with D3 chose the arrangement, and but for magnetic metals and some other magnets set the film's thinning and inner displacements and each slab's far face, which DFT holds as they are. r²SCAN+rVV10 in our DFT code (PAW, 480 eV, dipole correction) relaxed up to 6 Å on each side of the interface, and the same atoms of each slab alone, for up to three pairs of endings. The values are those of the pair with the highest work of separation less the cost of its two cuts, which is the potential's less what the bare slabs gain in DFT. Band edges are those of the unstrained bulk crystals in HSE06, plus any spin–orbit shift from r²SCAN in VASP, lined up by the atoms' potentials in each slab's middle, and followed to the interface along any field there.", "check_against_measurements": {"summary": "The valence offsets were compared with published measurements on 103 pairs, whatever face was measured, and the conduction offsets on 40, many of them derived from measured gaps. They were 0.91 and 0.93 eV off (root mean square). Half of the valence offsets were within 0.38 eV, but 19 missed by over 1 eV, and the worst by 3.9 eV. Sorted afterwards, those with a face that is said to be made neutral by a partly filled plane, or with a warning of a field, did no better than predicting no change, and those with a gap of over 6 eV were about 1.2 eV off. The work and the dipole are unchecked. About a fifth of the library was added after this comparison: most of its magnets, ordered alloys and semimetals, every crystal of over 24 atoms, and those with Pr, Nd or a noble gas.", "properties": {"valence offset": {"bar": "missed, with a mean error in a change of 0.92 eV, against a bar of 0.35 and 1.76 for predicting no change", "least_change_taken_as_resolved": "0.95 eV"}, "conduction offset": {"bar": "missed, with a mean error in a change of 0.70 eV, against a bar of 0.35 and 1.42 for predicting no change", "least_change_taken_as_resolved": "0.95 eV"}}}, "known_limit": "Our DFT code often warns that a k-mesh, which is shifted off Γ, lacks the crystal's symmetry. For 107 bulk crystals with that warning, the HSE06 gaps were within 0.1 eV of VASP's. Its effect on the slabs is untested.", "warnings": ["Nothing tests how far the two crystals would react in time, or whether this interface could be grown. Other faces, endings or oxygen contents can give very different values."], "substrate": {"formula": "ScBO3", "space_group": "R-3c", "lattice_lengths_A": [4.764, 4.764, 15.254], "face": "(10-14)", "cells_in_the_ending": 1, "outer_planes_before_relaxing": "O₂, Sc₂B₂O₂ at 0.8 Å, O₂ at 1.6 Å, O₂ at 2.8 Å", "on_the_relaxed_bare_face": "each element's outermost atom lies at a depth of 0.0 Å for O, 0.7 Å for B and 0.8 Å for Sc", "hse06_gap_eV": 6.32, "r2scan_rvv10_gap_without_spin_orbit_coupling_eV": 4.82, "spin_orbit_coupling_included": false, "bare_ionisation_energy_eV": 8.39, "bare_electron_affinity_eV": 2.07}, "film": {"formula": "ZnCO3", "space_group": "R-3c", "lattice_lengths_A": [4.647, 4.647, 14.826], "face": "(10-14)", "cells_in_the_ending": 1, "outer_planes_before_relaxing": "O₂, Zn₂C₂O₂ at 0.8 Å, O₂ at 1.5 Å, O₂ at 2.7 Å", "on_the_relaxed_bare_face": "each element's outermost atom lies at a depth of 0.0 Å for O, 0.6 Å for C and 0.8 Å for Zn", "note": "The lattice lengths are the unstrained crystal's, and the bare levels the strained film's.", "hse06_gap_eV": 5.84, "r2scan_rvv10_gap_without_spin_orbit_coupling_eV": 4.38, "spin_orbit_coupling_included": true, "bare_ionisation_energy_eV": 8.24, "bare_electron_affinity_eV": 2.4}, "fit": "1 cell of ZnCO₃(10-14) on 1 of ScBO₃(10-14), with [1-210] along [1-210], in 35.7 Å² and 140 atoms; the film is strained by +2.7% and +2.5% in the plane and −1.8% along its normal", "values": {"valence_offset_eV": 0.57, "conduction_offset_eV": 0.09, "work_of_separation_J_per_m2": 1.85, "shortest_distance_across_A": 2.02, "interface_dipole_eV": 0.42, "alignment": "between types I and II, as the two conduction edges are nearly level"}, "standard_errors": {}, "definitions": {"valence_offset_eV": "The film's valence edge less the substrate's.", "conduction_offset_eV": "The film's conduction edge less the substrate's.", "work_of_separation_J_per_m2": "The energy to part the interface into two relaxed slabs, with the film still strained.", "shortest_distance_across_A": "The shortest distance between an atom of the substrate and one of the film.", "interface_dipole_eV": "How far joining raises the film's levels against the substrate's, from where a common vacuum level puts them."}, "search": ["the learned potential PET-MAD, with D3's dispersion, relaxed 32 placings, and has a work of separation of 1.75 J/m² for this one", "ScBO₃ ends, before relaxing and in one cell of its face, in O₂, Sc₂B₂O₂ at 0.8 Å, O₂ at 1.6 Å, O₂ at 2.8 Å", "ZnCO₃ ends, before relaxing and in one cell of its face, in O₂, Zn₂C₂O₂ at 0.8 Å, O₂ at 1.5 Å, O₂ at 2.7 Å"], "other_endings": [], "bonding": "shortest distance across 2.02 Å (Zn–O, the film's atom first); contacts within 1.17 times their covalent radii and 0.7 Å of both atoms' shortest: Zn–O 5.6 per nm² at 2.02 Å, O–Sc 5.6 per nm² at 2.16 Å", "structure": {"cell_A": [[4.764, 0.0, 0.0], [0.0, 7.491, 0.0], [0.0, 0.0, 50.4]], "symbols": "O O Sc Sc B B O O O O O O Sc Sc B B O O O O O O Sc Sc B B O O O O O O Sc Sc B B O O O O O O Sc Sc B B O O O O O O Sc Sc B B O O O O O O Sc Sc B B O O O O O O Zn Zn C C O O O O O O Zn Zn C C O O O O O O Zn Zn C C O O O O O O Zn Zn C C O O O O O O Zn Zn C C O O O O O O Zn Zn C C O O O O O O Zn Zn C C O O O O", "substrate_atoms": 70, "positions_from_the_learned_potential_A": [[1.57, 5.29, 6.69], [3.19, 1.55, 6.69], [4.68, 0.56, 7.54], [0.08, 4.3, 7.53], [2.42, 2.4, 7.39], [2.34, 6.15, 7.39], [1.03, 2.39, 7.33], [3.73, 6.14, 7.33], [3.04, 3.33, 8.25], [1.72, 7.08, 8.25], [4.08, 0.82, 9.47], [0.68, 4.57, 9.47], [2.41, 3.57, 10.22], [2.35, 7.32, 10.22], [4.75, 5.46, 10.26], [0.01, 1.71, 10.26], [3.38, 5.46, 10.24], [1.38, 1.71, 10.24], [0.68, 6.33, 11.06], [4.08, 2.58, 11.06], [1.69, 3.86, 12.23], [3.07, 0.11, 12.23], [0.0, 6.61, 13.04], [0.0, 2.86, 13.04], [2.38, 0.99, 13.04], [2.38, 4.74, 13.04], [1.0, 0.99, 13.04], [3.76, 4.74, 13.04], [3.07, 1.87, 13.85], [1.69, 5.61, 13.85], [4.07, 6.89, 15.03], [0.69, 3.14, 15.03], [2.38, 2.15, 15.84], [2.38, 5.89, 15.84], [0.0, 4.02, 15.84], [0.0, 0.27, 15.84], [3.38, 4.02, 15.84], [1.38, 0.27, 15.84], [0.69, 4.9, 16.65], [4.07, 1.15, 16.65], [1.69, 2.43, 17.83], [3.07, 6.17, 17.83], [0.0, 5.18, 18.64], [0.0, 1.43, 18.64], [2.38, 7.05, 18.64], [2.38, 3.3, 18.64], [1.0, 7.05, 18.64], [3.76, 3.3, 18.64], [3.07, 0.44, 19.45], [1.69, 4.18, 19.45], [4.08, 5.45, 20.62], [0.69, 1.7, 20.62], [2.37, 0.72, 21.44], [2.39, 4.46, 21.44], [4.76, 2.58, 21.42], [0.0, 6.33, 21.42], [3.39, 2.59, 21.42], [1.38, 6.33, 21.43], [0.69, 3.46, 22.22], [4.07, 7.2, 22.22], [1.69, 0.98, 23.42], [3.08, 4.73, 23.42], [0.03, 3.7, 24.2], [4.73, 7.45, 24.2], [2.38, 5.6, 24.24], [2.39, 1.86, 24.24], [1.0, 5.6, 24.23], [3.77, 1.85, 24.23], [3.07, 6.48, 25.04], [1.7, 2.73, 25.04], [3.97, 1.44, 43.71], [0.79, 5.19, 43.71], [2.29, 6.25, 42.9], [2.47, 2.5, 42.9], [0.11, 4.33, 43.09], [4.66, 0.58, 43.09], [3.58, 4.3, 43.15], [1.18, 0.56, 43.15], [0.72, 3.41, 42.34], [4.05, 7.16, 42.34], [1.71, 5.82, 41.02], [3.06, 2.08, 41.02], [0.04, 3.11, 40.37], [4.73, 6.85, 40.37], [2.39, 1.23, 40.32], [2.38, 4.97, 40.32], [1.11, 1.22, 40.37], [3.66, 4.97, 40.37], [3.03, 0.39, 39.58], [1.74, 4.13, 39.58], [4.12, 2.75, 38.45], [0.65, 6.5, 38.45], [2.38, 0.1, 37.67], [2.39, 3.84, 37.66], [4.75, 5.71, 37.66], [0.02, 1.97, 37.67], [3.46, 5.72, 37.66], [1.31, 1.97, 37.66], [0.65, 4.93, 36.88], [4.12, 1.19, 36.88], [1.74, 7.2, 35.77], [3.03, 3.46, 35.77], [0.0, 4.55, 34.99], [0.0, 0.8, 34.99], [2.37, 2.67, 34.99], [2.4, 6.42, 34.99], [1.08, 2.68, 34.99], [3.69, 6.42, 34.99], [3.03, 1.89, 34.21], [1.74, 5.64, 34.21], [4.12, 4.16, 33.1], [0.65, 0.42, 33.09], [2.38, 1.51, 32.31], [2.39, 5.25, 32.31], [4.75, 7.13, 32.31], [0.02, 3.38, 32.31], [3.46, 7.13, 32.31], [1.31, 3.38, 32.31], [0.65, 6.34, 31.53], [4.12, 2.6, 31.53], [1.75, 1.21, 30.38], [3.02, 4.95, 30.38], [0.0, 6.02, 29.64], [0.0, 2.28, 29.64], [2.37, 4.14, 29.62], [2.4, 0.4, 29.63], [1.08, 4.14, 29.63], [3.69, 0.4, 29.63], [3.02, 3.33, 28.86], [1.75, 7.07, 28.86], [4.12, 5.7, 27.72], [0.64, 1.95, 27.72], [2.35, 3.0, 26.94], [2.42, 6.74, 26.94], [4.75, 1.14, 26.98], [0.02, 4.89, 26.98], [3.47, 1.14, 26.97], [1.3, 4.89, 26.97], [0.64, 0.32, 26.22], [4.13, 4.06, 26.22]], "relaxed_positions_A": [[1.57, 5.29, 6.69], [3.19, 1.55, 6.69], [4.68, 0.56, 7.54], [0.08, 4.3, 7.53], [2.42, 2.4, 7.39], [2.34, 6.15, 7.39], [1.03, 2.39, 7.33], [3.73, 6.14, 7.33], [3.04, 3.33, 8.25], [1.72, 7.08, 8.25], [4.08, 0.82, 9.47], [0.68, 4.57, 9.47], [2.41, 3.57, 10.22], [2.35, 7.32, 10.22], [4.75, 5.46, 10.26], [0.01, 1.71, 10.26], [3.38, 5.46, 10.24], [1.38, 1.71, 10.24], [0.68, 6.33, 11.06], [4.08, 2.58, 11.06], [1.69, 3.86, 12.23], [3.07, 0.11, 12.23], [0.0, 6.61, 13.04], [0.0, 2.86, 13.04], [2.38, 0.99, 13.04], [2.38, 4.74, 13.04], [1.0, 0.99, 13.04], [3.76, 4.74, 13.04], [3.07, 1.87, 13.85], [1.69, 5.61, 13.85], [4.07, 6.89, 15.03], [0.69, 3.14, 15.03], [2.38, 2.15, 15.84], [2.38, 5.89, 15.84], [0.0, 4.02, 15.84], [0.0, 0.27, 15.84], [3.38, 4.02, 15.84], [1.38, 0.27, 15.84], [0.69, 4.9, 16.65], [4.07, 1.15, 16.65], [1.69, 2.43, 17.83], [3.07, 6.17, 17.83], [0.0, 5.18, 18.64], [0.0, 1.43, 18.64], [2.38, 7.05, 18.64], [2.38, 3.3, 18.64], [1.0, 7.05, 18.64], [3.76, 3.3, 18.64], [3.07, 0.44, 19.45], [1.69, 4.18, 19.45], [4.08, 5.45, 20.62], [0.69, 1.71, 20.62], [2.37, 0.72, 21.44], [2.39, 4.47, 21.44], [4.76, 2.59, 21.42], [0.0, 6.33, 21.42], [3.39, 2.59, 21.43], [1.38, 6.34, 21.43], [0.69, 3.47, 22.23], [4.07, 7.21, 22.23], [1.69, 0.99, 23.43], [3.08, 4.74, 23.43], [0.03, 3.72, 24.2], [4.73, 7.47, 24.2], [2.38, 5.61, 24.24], [2.39, 1.87, 24.24], [1.0, 5.62, 24.23], [3.77, 1.87, 24.23], [3.07, 6.49, 25.04], [1.7, 2.75, 25.04], [3.97, 1.45, 43.7], [0.79, 5.19, 43.7], [2.29, 6.25, 42.89], [2.47, 2.5, 42.89], [0.11, 4.33, 43.07], [4.65, 0.59, 43.07], [3.58, 4.31, 43.14], [1.18, 0.57, 43.14], [0.72, 3.42, 42.33], [4.05, 7.16, 42.33], [1.71, 5.83, 41.0], [3.06, 2.08, 41.0], [0.04, 3.11, 40.36], [4.73, 6.86, 40.36], [2.38, 1.23, 40.31], [2.38, 4.98, 40.31], [1.11, 1.22, 40.36], [3.66, 4.97, 40.36], [3.03, 0.39, 39.57], [1.74, 4.14, 39.57], [4.12, 2.75, 38.44], [0.65, 6.5, 38.43], [2.38, 0.1, 37.65], [2.38, 3.85, 37.65], [4.75, 5.72, 37.65], [0.02, 1.97, 37.65], [3.46, 5.72, 37.65], [1.31, 1.98, 37.65], [0.65, 4.93, 36.87], [4.12, 1.19, 36.87], [1.73, 7.21, 35.76], [3.03, 3.46, 35.76], [-0.0, 4.55, 34.98], [0.0, 0.81, 34.97], [2.37, 2.68, 34.97], [2.4, 6.43, 34.98], [1.08, 2.68, 34.97], [3.69, 6.43, 34.97], [3.03, 1.89, 34.19], [1.74, 5.64, 34.19], [4.12, 4.17, 33.08], [0.65, 0.42, 33.08], [2.38, 1.51, 32.3], [2.38, 5.26, 32.3], [4.75, 7.13, 32.3], [0.02, 3.39, 32.3], [3.46, 7.13, 32.3], [1.31, 3.39, 32.3], [0.65, 6.34, 31.52], [4.12, 2.6, 31.52], [1.74, 1.23, 30.38], [3.03, 4.97, 30.37], [0.0, 6.04, 29.62], [-0.0, 2.29, 29.62], [2.37, 4.16, 29.62], [2.4, 0.41, 29.62], [1.08, 4.16, 29.62], [3.68, 0.41, 29.62], [3.01, 3.34, 28.86], [1.75, 7.09, 28.86], [4.12, 5.72, 27.72], [0.65, 1.98, 27.72], [2.35, 3.02, 26.93], [2.42, 6.76, 26.93], [4.76, 1.15, 26.97], [0.01, 4.9, 26.97], [3.48, 1.16, 26.96], [1.29, 4.91, 26.96], [0.65, 0.32, 26.22], [4.12, 4.07, 26.22]], "largest_force_eV_per_A": 0.161}, "run_times": ["structure search with the learned potential PET-MAD and D3 (140 atoms): 689 s on 16 vCPUs (AMD EPYC).", "r²SCAN+rVV10 potentials and edges of a bulk crystal in our DFT code, 2 runs (10 atoms): 5 s each on 16 vCPUs (AMD EPYC).", "HSE06 band edges of a bulk crystal in our DFT code, 2 runs (10 atoms): 6 to 11 s each on 16 vCPUs (AMD EPYC, Intel Xeon).", "r²SCAN+rVV10 relaxation of a slab in our DFT code, 3 runs (70 to 140 atoms): 39 to 352 s each on 16 vCPUs (Intel Xeon).", "r²SCAN+rVV10 single point of a slab in our DFT code, 3 runs (70 to 140 atoms): 62 to 173 s each on 16 vCPUs (Intel Xeon)."]}